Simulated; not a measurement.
{"formula": "Ba3CaIrO6", "space_group": "R-3c", "property": "orbital make-up of the electronic states", "method": {"name": "r²SCAN, with Löwdin's projections of the states", "program": "our DFT code", "known_error": "In our tests on 61 crystals, our DFT code and VASP agreed within 0.05 eV on a centre and 1 point on a share nine times in ten, but another choice of orbitals often changes a share by 10 to 60% of itself, and typically moves a centre by 0.1 eV, or by 0.3 for an early metal's d and 0.7 for a metal's p."}, "notes": ["Our DFT code projects the states on free atoms' orbitals, made orthogonal by Löwdin's method, and our own script averages over energy, so counts and shares are approximate.", "A shell's centre is the mean energy of the middle 80% of its filled states, over all its element's atoms, and its marks are the means around their 10% and 90% points. Its count includes its share of the bonds, so a formally empty shell has one too.", "What a shell has below the lowest energy that is counted, as in the 2s bands of N, O and F, is left out, so its count can be short.", "Energies are from the valence-band top, and states are counted down to −12 eV, or −17 for Ba 5p. A shell may have gaps between its marks, so its centre is a mean and needn't be a level. Weight in a distant band can pull a mark far out, and the centre too.", "The shares of the highest filled and the lowest empty state are means over any states that are degenerate with them. Those within 0.3 eV can differ, since a flatter band nearby can outweigh that state.", "The rest of the states lies in shells that aren't named, such as most elements' outer s, or in no orbital, as between the atoms. Most metals' empty p shells aren't projected on, so their neighbours' counts and shares take in part of that weight.", "The empty d shells of Ba and Ca are projected on for the shares, and not for the counts.", "The d shells of Ba and Ca are wide enough to take in part of the neighbours' states, so their weight in the filled states can be too high.", "These states are calculated without spin–orbit coupling, which would split Ba 5p and Ir 5d.", "The remaining notes are on the crystal's structure and ground state.", "The magnetic orders were compared without spin–orbit coupling, which is strong on Ir, and can change which is lowest.", "r²SCAN can choose the wrong magnetic order, or give one to a crystal that really has none."], "caution": "The crystal's structure or ground state is in some doubt; see the notes after the results.", "values": {"filled_shells": {"Ba 5p": {"electrons_per_atom": 5.8, "centre_eV": -12.18, "lower_mark_eV": -12.6, "upper_mark_eV": -11.0}, "Ir 5d": {"electrons_per_atom": 6.7, "centre_eV": -3.42, "lower_mark_eV": -5.7, "upper_mark_eV": -0.3}, "O 2p": {"electrons_per_atom": 5.1, "centre_eV": -3.17, "lower_mark_eV": -5.3, "upper_mark_eV": -1.6}}, "shares_within_0.3_eV_of_the_valence_band_top_percent": {"Ir 5d": 53, "O 2p": 38, "Ba 5d": 4, "Ca 3d": 1, "the rest": 3}, "shares_within_0.3_eV_of_the_conduction_band_bottom_percent": {"Ir 5d": 59, "O 2p": 32, "Ba 5d": 5, "Ca 3d": 1, "the rest": 3}, "shares_of_the_highest_filled_state_percent": {"Ir 5d": 53, "O 2p": 42, "Ca 3d": 2, "Ba 5d": 1, "the rest": 2}, "shares_of_the_lowest_empty_state_percent": {"Ir 5d": 61, "O 2p": 27, "Ba 5d": 8, "Ca 3d": 2, "the rest": 3}, "other_spins_edge_below_the_valence_band_top_eV": 0.15, "other_spins_edge_above_the_conduction_band_bottom_eV": 2.33, "top_and_bottom_have_opposite_spins": false}, "structure": {"cell": {"a": 10.253, "c": 11.741}, "sites": [["Ba", "18e", 0.3623, 0, 0.25], ["Ca", "6a", 0, 0, 0.25], ["Ir", "6b", 0, 0, 0], ["O", "36f", 0.0183, 0.168, 0.3939]], "relaxed_in": "r²SCAN", "starting_structure": "a guess, made by putting other elements into another crystal's structure, and relaxing or resizing it with learned potentials"}, "ground_state": {"method": "r²SCAN", "program": "our DFT code", "energy_above_hull_meV_per_atom": 0, "magnetic_order": "ferromagnetic", "kind_of_order_is_decided_in_this_method": false}, "notes_on_the_results": {"notes": ["The highest energy at which Ba 5p holds most of the states is −11.68 eV, and the next band begins 5.65 eV above that.", "The remaining notes are on the crystal's structure and ground state.", "The magnetic order is undecided, since the lowest states are too close to rank with confidence.", "A distortion to a lower symmetry strains the crystal by up to 0.7% and shifts atoms by up to 0.04 Å, which is averaged out in the structure that is given.", "Without a U, the gap in r²SCAN of a compound with moments on an open d shell can be several times too narrow."]}, "run_times": {"this_property": ["Our DFT code, r²SCAN single point with density of states, 2 runs (22 atoms, 4×4×4 k-mesh, 8×8×8 k-mesh for the density of states, spin-polarised): 1.9 min each on 16 vCPUs (AMD EPYC).", "Of these, the runs added for the analysis of the shells (methods run: r²SCAN) used 30 vCPU-minutes.", "Of these, the runs added for the analysis of the band edges (methods run: r²SCAN) used 31 vCPU-minutes.", "A calculation may also rest on runs that weren't added for it."]}}